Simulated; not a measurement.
{"property": "segregation of a dopant, solute or vacancy to a planar fault", "host": "WSi2", "host_structure": "C11b", "fault": "stacking fault on (1 1 0), with a shift of 1/4[1 -1 1]", "guest": "Pd on a site of W", "series": ["Guests on sites of W at the stacking fault on (1 1 0), with a shift of 1/4[1 -1 1] in C11b WSi2"], "definition": "A segregation energy is that of the cell with the guest at a site, less that with it at the reference, 12.5 Å from the fault's middle. A negative one means that the fault binds the guest.", "method": "r²SCAN, with plane waves and PAW, in a fixed periodic cell of 132 sites, in which the faults lie 25 Å apart and the guest 9.0 Å from its images. The learned potential PET-MAD, which knows no charge, relaxed 15 starts, with the guest or its neighbours pushed off each site. r²SCAN relaxed every atom, from each ideal site, keeping each start's symmetry. The plane waves faded out smoothly about a cutoff of 390 eV, with Gaussian smearing of 0.2 eV, and energies are taken to zero width. It was relaxed on 3×3×1 k-points, and its energy is on 8×8×2. The DFT code's search for lower electronic states ran on each final structure, on the coarser mesh, and included magnetic ones. PBEsol and RPBE repeated the main sites as single points on r²SCAN's structures, at 360 and 360 eV. The structures were scaled by 0.999 for PBEsol and 1.011 for RPBE, which brings the pure host to that functional's own volume. There is no spin–orbit coupling, and no vibration or temperature. Neighbours are listed out to 3.15 Å, or to 1.22 times the nearest one's distance if that is more.", "known_errors": "These segregation energies haven't been checked against measurements. Wider or longer cells, or denser k-meshes, moved the energies of ten substitutional solutes in nonmagnetic elemental metals by 0.005 eV (5%) on average, and at most by 0.02. Larger cells weren't tried in compounds. A search with three times the starts and no symmetry changed one of 13 cases drawn at random, none of them an interstitial, by over 0.01 eV. That was Ni in TiN, by 0.06, which can leave its site in several directions. A metal's expansion is an estimate, corrected by the finer mesh's stress and a guessed stiffness, and can differ by 0.05 Å from its relaxed structure's.", "segregation_energy_on_the_site_nearest_the_fault's_middle_eV": {"r2SCAN": 0.478, "PBEsol": 0.461, "RPBE": 0.434}, "agreement": "The methods agree on the sign. They span 0.044, or 10% of their mean size.", "lowest_site_near_the_fault": {"height_ang": -3.37, "segregation_energy_eV": {"r2SCAN": -0.293, "PBEsol": -0.253, "RPBE": -0.254}}, "sites": [{"height_ang": -1.12, "segregation_energy_eV": {"r2SCAN": 0.478, "PBEsol": 0.461, "RPBE": 0.434}, "r2SCAN": {"without_the_guest": {"neighbours_ang": "4 Si at 2.591, 2 Si at 2.602, 2 Si at 2.608, 2 Si at 2.636", "bader_charge_e": 0.06}, "neighbours_ang": "2 Si at 2.480, 2 Si at 2.619, 2 Si at 2.651, 2 Si at 2.679, 1 Si at 2.785, 1 Si at 2.790, 1 W at 3.046, 1 W at 3.052", "move_off_the_site_ang": 0.23, "bader_charge_e": -0.65, "segregation_on_the_coarser_mesh_eV": 0.413}}, {"height_ang": -3.37, "segregation_energy_eV": {"r2SCAN": -0.293, "PBEsol": -0.253, "RPBE": -0.254}, "r2SCAN": {"without_the_guest": {"neighbours_ang": "8 Si at 2.611, 2 Si at 2.616", "bader_charge_e": 0.1}, "neighbours_ang": "2 Si at 2.437, 4 Si at 2.619, 2 Si at 2.662, 2 Si at 2.891, 2 W at 3.011", "move_off_the_site_ang": 0.34, "bader_charge_e": -0.71, "segregation_on_the_coarser_mesh_eV": -0.369}}, {"height_ang": -5.64, "segregation_energy_eV": {"r2SCAN": 0.015}, "r2SCAN": {"without_the_guest": {"neighbours_ang": "2 Si at 2.604, 4 Si at 2.609, 4 Si at 2.617", "bader_charge_e": 0.08}, "neighbours_ang": "2 Si at 2.603, 4 Si at 2.619, 2 Si at 2.667, 2 Si at 2.671", "move_off_the_site_ang": 0.06, "bader_charge_e": -0.59, "segregation_on_the_coarser_mesh_eV": -0.027}}, {"height_ang": -10.19, "segregation_energy_eV": {"r2SCAN": 0.022}, "r2SCAN": {"without_the_guest": {"neighbours_ang": "8 Si at 2.611, 2 Si at 2.613", "bader_charge_e": 0.08}, "neighbours_ang": "4 Si at 2.621, 4 Si at 2.637, 2 Si at 2.662", "move_off_the_site_ang": 0.0, "bader_charge_e": -0.59, "segregation_on_the_coarser_mesh_eV": 0.003}}, {"height_ang": 12.46, "role": "the reference", "stands_at_eV": 0.0, "r2SCAN": {"without_the_guest": {"neighbours_ang": "10 Si at 2.611", "bader_charge_e": 0.08}, "neighbours_ang": "4 Si at 2.621, 4 Si at 2.638, 2 Si at 2.662", "move_off_the_site_ang": 0.0, "bader_charge_e": -0.59}}], "relaxation_volume_at_the_reference_from_the_cell's_pressure_r2SCAN_ang3": 2.5, "clean_fault_r2SCAN": {"energy_mJ_per_m2": 518, "expansion_along_the_normal_ang": -0.06, "volume_for_each_site_ang3": 13.38}, "perfect_crystal_r2SCAN": {"space_group": "I4/mmm (139)", "unstrained_cell_to_which_the_indices_refer": {"a_ang": 3.211, "b_ang": 3.211, "c_ang": 7.804, "alpha": 90.0, "beta": 90.0, "gamma": 90.0}, "bulk_modulus_at_fixed_shape_and_sites_GPa": 237}, "structures_r2SCAN": {"about": "The atoms are those nearest the guest, in Å from it, with z along the fault's normal.", "cell_ang": [[9.029, 0.0, 0.0], [4.46, 7.85, 0.0], [-2.257, 0.0, 24.918]], "at_a_height_of_-1.12_ang": ["Pd 0.000 0.000 0.000", "Si 1.133 0.650 -2.107", "Si -1.137 -0.658 -2.104", "Si 2.237 1.333 0.265", "Si -2.238 -1.338 0.265", "Si 0.008 2.642 0.186", "Si -0.012 -2.646 0.183", "Si -2.315 1.327 0.239", "Si 2.312 -1.335 0.236", "Si 0.004 1.265 2.481", "Si -0.010 -1.271 2.483", "W -1.153 1.962 -2.025", "W 1.150 -1.970 -2.027", "W 2.258 0.026 2.491", "W -2.263 -0.031 2.494", "Si 3.402 -0.655 -2.033", "Si 1.111 3.270 -2.052", "Si -3.405 0.647 -2.032", "Si -1.114 -3.278 -2.053", "Si -2.250 2.586 2.466", "Si 2.245 -2.590 2.466", "Si 2.246 2.602 2.474", "Si -2.251 -2.606 2.474", "W -0.002 -0.004 -4.307", "W 3.362 1.945 -2.028", "W -3.367 -1.953 -2.030", "W 2.229 3.923 0.207", "W -4.515 -0.003 0.251", "W -2.285 3.922 0.237", "W -0.031 3.884 2.459"], "at_the_reference": ["Pd 0.000 0.000 0.000", "Si -0.043 2.621 0.000", "Si -2.258 1.332 0.000", "Si 2.258 -1.332 0.000", "Si 0.043 -2.621 0.000", "Si -1.107 -0.644 -2.305", "Si 1.107 0.644 2.305", "Si -1.107 -0.644 2.306", "Si 1.107 0.644 -2.306", "Si -2.301 -1.339 0.000", "Si 2.301 1.339 0.000", "W -1.150 1.976 2.290", "W -1.150 1.976 -2.290", "W 1.150 -1.976 2.290", "W 1.150 -1.976 -2.290", "Si -3.390 0.652 2.278", "Si 1.107 3.269 2.279", "Si -3.390 0.652 -2.279", "Si 1.107 3.269 -2.279", "Si -1.107 -3.269 2.279", "Si 3.390 -0.652 2.279", "Si -1.107 -3.269 -2.279", "Si 3.390 -0.652 -2.278", "W -3.361 -1.956 2.268", "W 3.361 1.956 -2.268", "W -3.361 -1.957 -2.268", "W 3.361 1.957 2.268", "W 2.230 3.925 0.000", "W 4.514 0.000 0.000", "W -2.284 3.925 0.000"]}, "run_times": ["r²SCAN relaxation of the perfect crystal, in the DFT code (3 atoms): 45 s on 8 vCPUs (AMD EPYC).", "a search of a boundary's structures on the learned potential PET-MAD (33 atoms): 40 s on 16 vCPUs (Intel Xeon).", "r²SCAN relaxation of a fault, with single points of it and of the perfect crystal, in the DFT code (33 atoms): 418 s on 16 vCPUs (AMD EPYC).", "a search of a guest's sites and forms on the learned potential PET-MAD (132 atoms): 46 s on 16 vCPUs (AMD EPYC).", "r²SCAN runs of the wide cell without a guest, in the DFT code, 2 runs (132 atoms): 110 to 252 s each on 16 vCPUs (AMD EPYC).", "r²SCAN relaxation and single point of a guest at one site, in the DFT code, 5 runs (132 atoms): 749 to 2,453 s each on 16 vCPUs (AMD EPYC, Intel Xeon).", "PBEsol search for the perfect crystal's volume, in the DFT code (3 atoms): 11 s on 8 vCPUs (AMD EPYC).", "PBEsol single points on r²SCAN's structures, in the DFT code, 3 runs (132 atoms): 569 to 1,219 s each on 16 vCPUs (Intel Xeon, Intel Xeon 6975P-C).", "RPBE search for the perfect crystal's volume, in the DFT code (3 atoms): 21 s on 8 vCPUs (AMD EPYC).", "RPBE single points on r²SCAN's structures, in the DFT code, 3 runs (132 atoms): 286 to 1,221 s each on 16 vCPUs (Intel Xeon)."]}